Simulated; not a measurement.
{"title": "Ordered monolayers of R–SH (R = dodecyl) on bare wurtzite ZnO(10-10)", "method": "Plane-wave PAW DFT in VASP 6.6.1, at 0 K with no vibrations. rev-vdW-DF2 relaxed the structures, and r²SCAN+rVV10, optB88-vdW and BEEF-vdW are single points on those. The three vdW-DFs use VASP's recommended PAW datasets at 500 eV, and r²SCAN+rVV10 harder ones at 600 eV. The single points have real-space projectors, a dipole correction and on a metal a finer mesh of k-points than the relaxations. Smearing is Gaussian, of 0.15 eV on a metal and otherwise 0.03, and energies are extrapolated to none. At each density, rigid molecules with extended chains were packed from random starts, the learned potential PET-MAD-S with D3 relaxed and varied the best of those, and DFT relaxed the lowest few. The free molecule is the lowest of up to four conformers, with its chain extended. A second search on the potential began from the lowest arrangements of the heads and their protons that it had found with ethyl tails.", "known_errors": "This kind of calculation missed our marks against measured monolayers, each of which was compared at its measured density, or else at the one with the lowest energy per molecule. For 33 layers the change of work function was off by 0.5 to 0.6 eV (69 to 87%, by the functional), mostly too negative, which is about as poor as guessing one value. Only 8 of those were measured from a clean face, and there rev-vdW-DF2 was off by 0.4 eV (56%). The tilts of 22 were off by 23° (109%), mostly too large. The thicknesses of 13 were off by 18%, and the densities of 18 by 19%, both mostly too small. The energies are unchecked. A second, harder search of 55 random layers found a packing over 0.1 eV lower for 3 of them, by up to 0.3 eV (16%). It moved their changes of work function, which depend strongly on the packing, by about 0.14 eV (12%) on average, and by up to 1.6 eV. Finer k-points moved 16 layers' energies by at most 0.02 eV (0.3% on average). The layer is a perfect crystal with at most three molecules in its cell, on a flat face. So small a cell can space the heads unevenly, which overstates a layer's crowding. A real layer has disordered chains, domains and pinholes, and may rebuild the face, as thiolates do on Cu, Ag and Au by binding adatoms. The search started from the stated form of the head, with acidic protons free to move, so another form may be lower. No barrier to forming the layer, or to its falling apart, was calculated. The energies leave out the entropy that a gas loses on binding, and any solvent, so they don't by themselves say which density forms. ", "face": {"name": "bare wurtzite ZnO(10-10)", "made": "The slab was cut from the bulk crystal, with 4 bilayers, of which the lowest 2 are held. Its back is bare and relaxed. It keeps the lattice constants of r²SCAN+rVV10, and was relaxed again in each layer's own cell."}, "molecule": {"formula": "C₁₂H₂₆S", "smiles": "SCCCCCCCCCCCC", "R": "dodecyl"}, "equation": "R–SH → RS* + H*", "notation": "* marks what is on the face, and a negative energy is downhill from the clean face and the gas. The H* is on one of the face's anions. A tilt is from the face's normal, and the thickness runs from the clean face's highest atom to each molecule's highest, both other than H, and is averaged over the cell's molecules. The change of work function is that of the vacuum level over the face, against that under the slab. It leaves out band bending.", "layers": [{"molecules_per_nm²": 4.47, "area_per_molecule_Å²": 22.3, "molecules_in_the_cell": 3, "k_points": "2×3", "energy_of_the_equation_per_molecule_eV": {"rev-vdW-DF2": -2.69, "r²SCAN+rVV10": -2.88, "optB88-vdW": -3.16, "BEEF-vdW": -2.23}, "energy_per_area_in_rev-vdW-DF2_eV_per_nm²": -12.0, "change_of_work_function_eV": {"rev-vdW-DF2": -0.9, "r²SCAN+rVV10": -0.81, "optB88-vdW": -0.88, "BEEF-vdW": -0.76}, "tilt_of_each_tail_degrees": [40, 39, 39], "thickness_Å": 13.8, "gauche_bonds_within_the_cell's_tails": 0, "each_molecule's_bonds_to_the_face_Å": ["S–Zn 2.27", "S–Zn 2.38, S–Zn 2.40", "S–Zn 2.27"], "packings_relaxed_with_the_potential": 477, "DFT's_other_packings_above_it_eV_per_molecule": [0.04, 0.05]}, {"molecules_per_nm²": 3.98, "area_per_molecule_Å²": 25.1, "molecules_in_the_cell": 2, "k_points": "2×3", "energy_of_the_equation_per_molecule_eV": {"rev-vdW-DF2": -2.74, "r²SCAN+rVV10": -2.91, "optB88-vdW": -3.21, "BEEF-vdW": -2.35}, "energy_per_area_in_rev-vdW-DF2_eV_per_nm²": -10.9, "change_of_work_function_eV": {"rev-vdW-DF2": -0.73, "r²SCAN+rVV10": -0.64, "optB88-vdW": -0.72, "BEEF-vdW": -0.61}, "tilt_of_each_tail_degrees": [47, 46], "thickness_Å": 12.7, "gauche_bonds_within_the_cell's_tails": 0, "each_molecule's_bonds_to_the_face_Å": ["S–Zn 2.26", "S–Zn 2.34, S–Zn 2.44"], "packings_relaxed_with_the_potential": 456, "DFT's_other_packings_above_it_eV_per_molecule": [0.05, 0.07, 0.09]}, {"molecules_per_nm²": 2.98, "area_per_molecule_Å²": 33.5, "molecules_in_the_cell": 1, "k_points": "3×3", "energy_of_the_equation_per_molecule_eV": {"rev-vdW-DF2": -2.82, "r²SCAN+rVV10": -3.01, "optB88-vdW": -3.27, "BEEF-vdW": -2.44}, "energy_per_area_in_rev-vdW-DF2_eV_per_nm²": -8.4, "change_of_work_function_eV": {"rev-vdW-DF2": -1.19, "r²SCAN+rVV10": -1.14, "optB88-vdW": -1.18, "BEEF-vdW": -1.1}, "tilt_of_each_tail_degrees": [59], "thickness_Å": 9.8, "gauche_bonds_within_the_cell's_tails": 0, "each_molecule's_bonds_to_the_face_Å": ["S–Zn 2.36, S–Zn 2.46"], "packings_relaxed_with_the_potential": 217, "DFT's_other_packings_above_it_eV_per_molecule": [0.11, 0.17]}], "between_the_densities": {"molecules_per_nm²_with_the_lowest_energy_per_molecule": {"rev-vdW-DF2": 2.98, "r²SCAN+rVV10": 2.98, "optB88-vdW": 2.98, "BEEF-vdW": 2.98}, "one_density_is_within_0.05_eV_of_the_lowest_in_every_method": true, "energy_of_each_added_molecule_eV": {"from 2.98 to 3.98 per nm²": {"rev-vdW-DF2": -2.5, "r²SCAN+rVV10": -2.6, "optB88-vdW": -3.0, "BEEF-vdW": -2.1}, "from 3.98 to 4.47 per nm²": {"rev-vdW-DF2": -2.3, "r²SCAN+rVV10": -2.6, "optB88-vdW": -2.7, "BEEF-vdW": -1.2}}, "note": "An added molecule's energy is a small difference between two layers, which magnifies their errors several times."}, "structure_of_one_layer": {"molecules_per_nm²": 4.47, "cell_Å": [[12.903, 0.0, 0.0], [0.0, 5.196, 0.0], [0.0, 0.0, 48.0]], "atoms_Å": ["Zn 1.61 0.16 1.34 held", "O 1.61 1.97 1.00 held", "Zn 12.90 2.58 1.82 held", "O 12.90 4.54 1.96 held", "Zn -0.00 5.18 3.88 held", "O 0.00 1.94 3.77 held", "Zn 1.62 2.56 4.68 held", "O 1.61 4.53 4.76 held", "Zn 1.61 5.15 6.66", "O 1.58 1.94 6.59", "Zn 0.01 2.54 7.66", "O -0.01 4.54 7.63", "Zn 0.12 5.14 9.54", "O 12.96 1.94 9.57", "Zn 1.74 2.56 10.52", "O 1.64 4.49 10.47", "Zn 4.83 0.16 1.34 held", "O 4.84 1.97 1.00 held", "Zn 3.22 2.58 1.82 held", "O 3.22 4.54 1.96 held", "Zn 3.22 5.18 3.88 held", "O 3.23 1.94 3.77 held", "Zn 4.84 2.56 4.68 held", "O 4.84 4.53 4.76 held", "Zn 4.83 5.17 6.64", "O 4.87 1.94 6.57", "Zn 3.23 2.54 7.52", "O 3.24 4.52 7.58", "Zn 3.13 5.14 9.47", "O 3.28 1.89 9.34", "Zn 4.75 2.43 10.61", "O 4.89 4.49 10.46", "Zn 8.06 0.16 1.34 held", "O 8.06 1.97 1.00 held", "Zn 6.45 2.58 1.82 held", "O 6.45 4.54 1.96 held", "Zn 6.45 5.18 3.88 held", "O 6.45 1.94 3.77 held", "Zn 8.07 2.56 4.68 held", "O 8.06 4.53 4.76 held", "Zn 8.07 5.17 6.63", "O 8.06 1.96 6.62", "Zn 6.44 2.54 7.60", "O 6.46 4.53 7.60", "Zn 6.45 5.19 9.41", "O 6.38 1.96 9.51", "Zn 8.05 2.45 10.60", "O 8.08 4.47 10.42", "Zn 11.28 0.16 1.34 held", "O 11.29 1.97 1.00 held", "Zn 9.68 2.58 1.82 held", "O 9.67 4.54 1.96 held", "Zn 9.68 5.18 3.88 held", "O 9.68 1.94 3.77 held", "Zn 11.29 2.56 4.68 held", "O 11.29 4.53 4.76 held", "Zn 11.31 5.17 6.65", "O 11.30 1.96 6.63", "Zn 9.68 2.54 7.61", "O 9.68 4.54 7.61", "Zn 9.71 5.18 9.45", "O 9.65 1.95 9.53", "Zn 11.34 2.42 10.62", "O 11.30 4.42 10.39", "S 7.02 1.46 12.37", "C 7.83 1.63 14.01", "C 8.30 3.03 14.38", "C 8.95 2.99 15.77", "C 9.45 4.33 16.29", "C 10.07 4.22 17.69", "C 10.54 5.55 18.27", "C 11.14 5.42 19.67", "C 11.59 6.75 20.27", "C 12.16 6.62 21.68", "C 12.63 7.94 22.28", "C 13.19 7.80 23.70", "C 13.66 9.13 24.29", "H 8.68 0.94 14.02", "H 7.08 1.28 14.73", "H 7.46 3.74 14.37", "H 9.04 3.38 13.63", "H 8.23 2.56 16.50", "H 9.80 2.27 15.74", "H 10.19 4.76 15.59", "H 8.61 5.05 16.33", "H 9.34 3.76 18.38", "H 10.93 3.51 17.65", "H 9.69 6.26 18.30", "H 11.29 6.01 17.59", "H 11.99 4.72 19.64", "H 10.39 4.95 20.34", "H 12.34 7.22 19.61", "H 10.73 7.45 20.29", "H 13.01 5.90 21.67", "H 11.40 6.16 22.35", "H 11.78 8.66 22.29", "H 13.40 8.40 21.62", "H 14.04 7.08 23.68", "H 12.42 7.35 24.35", "H 12.82 9.85 24.36", "H 14.43 9.60 23.66", "H 14.08 9.00 25.30", "S 3.16 2.06 12.36", "C 3.24 3.63 13.32", "C 4.25 3.54 14.47", "C 4.42 4.89 15.18", "C 5.26 4.79 16.46", "C 5.46 6.13 17.17", "C 6.28 6.02 18.46", "C 6.52 7.37 19.13", "C 7.33 7.27 20.43", "C 7.59 8.62 21.09", "C 8.38 8.52 22.40", "C 8.64 9.88 23.05", "C 9.42 9.78 24.36", "H 2.23 3.82 13.70", "H 3.46 4.46 12.64", "H 5.23 3.20 14.07", "H 3.92 2.77 15.18", "H 4.89 5.61 14.48", "H 3.43 5.31 15.43", "H 4.77 4.07 17.16", "H 6.25 4.35 16.23", "H 5.94 6.84 16.48", "H 4.47 6.57 17.41", "H 7.26 5.55 18.23", "H 5.77 5.34 19.17", "H 5.55 7.86 19.35", "H 7.04 8.05 18.43", "H 6.81 6.60 21.14", "H 8.30 6.78 20.22", "H 6.62 9.12 21.30", "H 8.12 9.28 20.39", "H 9.35 8.02 22.20", "H 7.85 7.87 23.11", "H 7.68 10.39 23.23", "H 9.19 10.53 22.34", "H 10.39 9.28 24.21", "H 8.85 9.19 25.11", "H 9.61 10.77 24.80", "S 10.90 1.29 12.54", "C 12.38 1.31 13.63", "C 12.59 2.66 14.30", "C 13.49 2.55 15.53", "C 13.69 3.88 16.25", "C 14.49 3.75 17.55", "C 14.73 5.08 18.25", "C 15.49 4.95 19.57", "C 15.77 6.28 20.26", "C 16.53 6.13 21.58", "C 16.83 7.46 22.26", "C 17.58 7.31 23.59", "C 17.88 8.65 24.26", "H 13.27 0.98 13.08", "H 12.16 0.54 14.40", "H 11.61 3.07 14.60", "H 13.01 3.37 13.56", "H 13.04 1.83 16.24", "H 14.47 2.12 15.25", "H 14.20 4.60 15.58", "H 12.70 4.33 16.48", "H 13.95 3.07 18.24", "H 15.46 3.26 17.34", "H 13.76 5.58 18.44", "H 15.29 5.76 17.57", "H 16.45 4.42 19.39", "H 14.92 4.29 20.26", "H 16.35 6.93 19.57", "H 14.81 6.81 20.44", "H 17.48 5.59 21.39", "H 15.94 5.49 22.26", "H 15.88 8.01 22.43", "H 17.43 8.10 21.58", "H 18.52 6.76 23.41", "H 16.98 6.67 24.27", "H 16.95 9.18 24.51", "H 18.47 9.30 23.60", "H 18.45 8.51 25.20", "H 4.95 4.88 11.36", "H 7.95 4.95 11.29", "H 11.25 4.90 11.28"]}, "run_times": ["rev-vdW-DF2 relaxation of a molecule in VASP, with the learned potential PET-MAD-S choosing the steps, 2 runs (39 atoms): 254 to 431 s each on 32 vCPUs (AMD EPYC).", "single points of a molecule in VASP, in rev-vdW-DF2, optB88-vdW, BEEF-vdW (39 atoms): 370 s on 32 vCPUs (AMD EPYC).", "single points of a molecule in VASP, in r²SCAN+rVV10 (39 atoms): 375 s on 32 vCPUs (AMD EPYC).", "search over packings with the learned potential PET-MAD-S and D3, 12 runs (66 to 181 atoms): 388 to 1,580 s each on 32 vCPUs (AMD EPYC, Intel Xeon).", "rev-vdW-DF2 relaxation in VASP, with the learned potential PET-MAD-S choosing the steps, 13 runs (64 to 181 atoms): 411 to 2,921 s each on 32 vCPUs (AMD EPYC, Intel Xeon).", "single points in VASP, in rev-vdW-DF2, optB88-vdW, BEEF-vdW, 4 runs (64 to 181 atoms): 891 to 2,681 s each on 32 vCPUs (AMD EPYC).", "single points in VASP, in r²SCAN+rVV10, 6 runs (32 to 181 atoms): 453 to 1,926 s each on 32 vCPUs (AMD EPYC).", "single points in VASP, in rev-vdW-DF2, with spin, 3 runs (71 to 181 atoms): 469 to 1,579 s each on 32 vCPUs (AMD EPYC).", "rev-vdW-DF2 relaxation in VASP, with the learned potential PET-MAD-S choosing the steps, 6 runs (32 to 48 atoms): 388 to 769 s each on 16 vCPUs (AMD EPYC).", "single points in VASP, in rev-vdW-DF2, optB88-vdW, BEEF-vdW, 2 runs (32 to 48 atoms): 850 to 1,390 s each on 16 vCPUs (AMD EPYC).", "search over packings with the learned potential PET-MAD-S and D3, 6 runs (41 to 71 atoms): 111 to 510 s each on 16 vCPUs (AMD EPYC, Intel Xeon)."]}